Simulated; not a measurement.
{"formula": "Mg3Ru3Ge2Si", "space_group": "P-62m", "property": "orbital make-up of the electronic states", "method": {"name": "r²SCAN, with Löwdin's projections of the states", "program": "our DFT code", "known_error": "In our tests on 61 crystals, our DFT code and VASP agreed within 0.05 eV on a centre and 1 point on a share nine times in ten, but another choice of orbitals often changes a share by 10 to 60% of itself, and typically moves a centre by 0.1 eV, or by 0.3 for an early metal's d and 0.7 for a metal's p."}, "notes": ["Our DFT code projects the states on free atoms' orbitals, made orthogonal by Löwdin's method, and our own script averages over energy, so counts and shares are approximate.", "A shell's centre is the mean energy of the middle 80% of its filled states, over all its element's atoms, and its marks are the means around their 10% and 90% points. Its count includes its share of the bonds, so a formally empty shell has one too.", "Energies are from the Fermi level, and states are counted down to −12 eV, or −17 for Ge 4s, Ge 4p and Si 3p. A shell may have gaps between its marks, so its centre is a mean and needn't be a level. Weight in a distant band can pull a mark far out, and the centre too.", "Densities of states are of both spins, and are converged to about 5%, except beside narrow peaks and in dips. Those at the Fermi level are averaged over about 0.1 eV, so beside a steep edge they take in its tail.", "The rest of the states lies in shells that aren't named, such as most elements' outer s, or in no orbital, as between the atoms. Most metals' empty p shells aren't projected on, so their neighbours' counts and shares take in part of that weight."], "structure": {"cell": {"a": 6.877, "c": 3.277}, "sites": [["Mg", "3f", 0.385, 0, 0], ["Ru", "3g", 0.7397, 0, 0.5], ["Ge", "2d", "1/3", "2/3", 0.5], ["Si", "1a", 0, 0, 0]], "relaxed_in": "r²SCAN", "starting_structure": "a guess, made by putting other elements into another crystal's structure, and relaxing or resizing it with learned potentials"}, "values": {"filled_shells": {"Ru 4d": {"electrons_per_atom": 7.7, "centre_eV": -2.41, "lower_mark_eV": -4.9, "upper_mark_eV": -0.9}, "Ge 4s": {"electrons_per_atom": 1.6, "centre_eV": -9.34, "lower_mark_eV": -10.9, "upper_mark_eV": -4.6}, "Ge 4p": {"electrons_per_atom": 3.4, "centre_eV": -3.63, "lower_mark_eV": -6.0, "upper_mark_eV": -0.9}, "Si 3p": {"electrons_per_atom": 2.9, "centre_eV": -4.35, "lower_mark_eV": -5.9, "upper_mark_eV": -1.6}}, "states_at_the_fermi_level_per_eV_per_atom": 0.4, "mean_states_per_eV_per_atom_in_ranges_from_the_fermi_level": {"−1.5 to 0 eV": 0.6, "−0.3 to 0 eV": 0.35, "0 to 0.3 eV": 0.36, "0 to 1.5 eV": 0.35}, "shares_at_the_fermi_level_percent": {"Ru 4d": 57, "Ge 4p": 27, "Si 3p": 4, "Ge 4s": 1, "the rest": 10}, "states_at_the_fermi_level_per_eV_per_atom_of_its_element": {"Ru 4d": 0.68, "Ge 4s": 0.026, "Ge 4p": 0.49, "Si 3p": 0.13}}, "ground_state": {"method": "r²SCAN", "program": "our DFT code", "energy_above_hull_meV_per_atom": 7, "magnetic_order": "none"}, "notes_on_the_results": {"notes": ["Within 1.5 eV of the Fermi level the density of states, per eV and atom and averaged over about 0.1 eV, is highest (1.28) at −1.40 eV. It stays above half of that from −2.38 to −0.93 eV, which reaches beyond those 1.5 eV. Within 1.5 eV of the Fermi level it is lowest (0.21) at +0.95 eV."]}, "run_times": {"this_property": ["Our DFT code, r²SCAN single point with density of states (9 atoms, 396 k-points, 2,420-point k-mesh for the density of states): 62 s on 4 vCPUs (AMD EPYC)."]}}